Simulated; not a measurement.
{"series": "Adsorption of SiMe2(NMe2)2 on metals with adsorbed O", "what_changes": "the metal, with its usual cover of O", "about": "These values are gathered from the members' own records, and the series may have further members that aren't given here. A pair of members is compared in the methods that have both. The methods disagree on it if two put it in opposite orders, each by more than any stated margin, and it's otherwise too close to tell if one is within that margin. Signs are counted likewise. A percentage is null where the mean size is within the margin. Agreement between methods doesn't show that they're right.", "quantities": [{"quantity": "adsorption energy, in eV", "methods_and_checks": ["Plane-wave PAW DFT, with one adsorbate in a periodic slab's cell. A learned potential proposed the poses, r²SCAN+rVV10 relaxed the best, and the other functionals took its lowest structure, which they relaxed again on metals and left as it was elsewhere, so another form may be lower in them. Each value is for the lowest structure found in which the adsorbate stays whole, counted from the clean slab and the free adsorbate, and is negative for binding. A member that reacted in every start, or in effect in its lowest structure, is missing. Reactions weren't searched for and no barrier was calculated, so a member with no remark on a lower product may be only metastable too. Members can also differ in their cell, as each one's coverage shows, and unlike surfaces in their slab's thickness and in how fully they're ended."], "members": [{"member": "Mo(110), with half a layer of O in threefold hollows (2×1)", "note": "0.9 per nm²; N bonded to the surface's Mo at 2.35 Å; its class is unchecked against measurements", "r²SCAN+rVV10": -1.19, "rev-vdW-DF2": -0.9, "vdW-DF2": -0.7}, {"member": "Ru(0001), with a quarter layer of O in hcp hollows (2×2)", "note": "1.0 per nm²; H bonded to the surface's Ru at 1.94 Å; its class is unchecked against measurements", "r²SCAN+rVV10": -1.54, "rev-vdW-DF2": -1.3, "vdW-DF2": -0.96}, {"member": "W(110), with half a layer of O in threefold hollows (2×1)", "note": "0.9 per nm²; N bonded to the surface's W at 2.37 Å; its class is unchecked against measurements", "r²SCAN+rVV10": -1.02, "rev-vdW-DF2": -0.74, "vdW-DF2": -0.65}, {"member": "Ir(111), with a quarter layer of O in fcc hollows (2×2)", "note": "1.0 per nm²; H bonded to the surface's Ir at 1.87 Å; its class is unchecked against measurements", "r²SCAN+rVV10": -1.66, "rev-vdW-DF2": -1.39, "vdW-DF2": -0.97}], "agreement": {"margin": 0.05, "all methods": {"on_each_member's_sign": {"agree": 4, "disagree": 0}, "on_each_pair's_order": {"agree": 4, "disagree": 0, "too_close_to_tell": 2}}, "rev-vdW-DF2 against r²SCAN+rVV10": {"on_each_member's_sign": {"agree": 4, "disagree": 0}, "on_each_pair's_order": {"agree": 6, "disagree": 0}, "mean_difference": 0.27, "mean_absolute_difference_as_percent_of_the_mean_size": 20.0, "mean_absolute_difference_in_changes_between_members_as_percent_of_their_mean_size": 7.0}, "vdW-DF2 against r²SCAN+rVV10": {"on_each_member's_sign": {"agree": 4, "disagree": 0}, "on_each_pair's_order": {"agree": 4, "disagree": 0, "too_close_to_tell": 2}, "mean_difference": 0.532, "mean_absolute_difference_as_percent_of_the_mean_size": 39.4, "mean_absolute_difference_in_changes_between_members_as_percent_of_their_mean_size": 46.3}}}]}